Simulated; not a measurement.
{"formula": "Y3ScS6", "space_group": "P2_1/m", "property": "lattice thermal conductivity", "of": {"temperature_K": 300}, "method": {"name": "the phonons' Boltzmann equation with three-phonon, four-phonon and isotope scattering, and wave-like tunnelling between branches, on forces from r²SCAN", "program": "The DFT code, phono3py 4.13 and FourPhonon 1.3, with our own scripts for the force constants", "known_error": "In our test of r²SCAN near 300 K on 44 crystals that are bonded in three dimensions, it lay typically 13% above single crystals' measured values and 50% above polycrystals', and one in ten was off by a factor of 2."}, "notes": ["Y and Sc are ordered here on sites with like surroundings, over which a real sample may mix them at random. The conductivity is the ordered model's. Scattering by disorder is left out, so the disordered alloy's may be several times lower, above all where it mixes unlike masses.", "The conductivity is a mean over directions, for the perfect lattice as it is at 0 K, whether or not that survives to this temperature.", "The force constants were fitted to the forces in 70 randomly displaced supercells, with Born charges found by perturbation theory with r²SCAN.", "The strongest bonds set the cubic forces' share, which says little of a loosely held atom.", "The carriers' medians are weighted by the heat that each mode carries, and that of the free path needn't be the product of the other two. These medians follow whichever modes still carry the heat, so more scattering can raise them.", "Branches are counted from the lowest at each wavevector.", "The phonons' mesh has 325 wavevectors, and a listed mode's share of the heat is that of all its equivalent wavevectors together. The modes nearest Γ also stand for the longer waves that the mesh misses, so their shares, and those of the lowest frequencies, depend on the mesh.", "Tunnelling between branches is in the conductivity, and is left out of the shares of the heat and of the medians.", "An element's sites are numbered in the order in which the structure lists them.", "Wavevectors q are in the reciprocal axes of the conventional cell.", "The remaining notes are on the crystal's structure and ground state.", "The gap in r²SCAN is typically 20 to 30% too narrow, by our tests."], "values": {"conductivity_W_per_m_K": 3.4, "conductivity_by_axis_W_per_m_K": {"a": 3.0, "b": 4.5, "c": 2.8}, "isotopically_pure_conductivity_W_per_m_K": 3.4, "conductivity_in_100_nm_grains_W_per_m_K": 2.4, "conductivity_by_axis_within_one_100_nm_grain_W_per_m_K": {"a": 2.0, "b": 3.5, "c": 1.9}, "frequency_below_which_heat_is_carried_in_100_nm_grains_cm-1": {"50%": 71, "90%": 161}, "percent_of_heat_by_the_lowest_three_branches_in_100_nm_grains": 51, "lattice_thermal_diffusivity_mm2_per_s": 2.0, "isochoric_heat_capacity_MJ_per_m3_K": 1.71, "heat_carriers": {"median_free_path_nm": 31, "median_speed_km_per_s": 2.9, "median_lifetime_ps": 11, "percent_of_heat_capacity_that_carries_half_the_heat": 0.77}, "frequency_below_which_heat_is_carried_cm-1": {"50%": 53, "90%": 139}, "percent_of_heat_by_frequency_cm-1": {"0 to 40": 33, "40 to 60": 24, "60 to 80": 13, "80 to 100": 8, "100 to 120": 6, "120 to 140": 6, "140 to 160": 3, "160 to 180": 2, "180 to 200": 1, "over 200": 5}, "percent_of_heat_by_branch": {"1": 18, "2": 25, "3": 21, "4": 4, "5": 2, "6": 3, "7 to 60": 27}, "modes_that_carry_the_most_heat": [{"branch": 3, "at": "q = (1/5, 0, 0)", "equivalent_wavevectors": 2, "frequency_cm-1": 40, "speed_km_per_s": 5.9, "lifetime_ps": 32, "percent_of_heat": 3.7}, {"branch": 3, "at": "q = (0, 1/13, 0)", "equivalent_wavevectors": 2, "frequency_cm-1": 40, "speed_km_per_s": 5.8, "lifetime_ps": 26, "percent_of_heat": 3.2}, {"branch": 3, "at": "q = (0, 0, 1/5)", "equivalent_wavevectors": 2, "frequency_cm-1": 38, "speed_km_per_s": 6.0, "lifetime_ps": 25, "percent_of_heat": 2.9}, {"branch": 2, "at": "q = (0, 0, 1/5)", "equivalent_wavevectors": 2, "frequency_cm-1": 21, "speed_km_per_s": 3.3, "lifetime_ps": 81, "percent_of_heat": 2.8}, {"branch": 3, "at": "q = (1/5, 1/13, 0)", "equivalent_wavevectors": 4, "frequency_cm-1": 53, "speed_km_per_s": 5.4, "lifetime_ps": 13, "percent_of_heat": 2.2}, {"branch": 2, "at": "q = (1/5, 1/13, 0)", "equivalent_wavevectors": 4, "frequency_cm-1": 33, "speed_km_per_s": 3.4, "lifetime_ps": 31, "percent_of_heat": 2.1}, {"branch": 2, "at": "q = (1/5, 0, 0)", "equivalent_wavevectors": 2, "frequency_cm-1": 21, "speed_km_per_s": 3.2, "lifetime_ps": 60, "percent_of_heat": 2.0}, {"branch": 2, "at": "q = (0, 1/13, 1/5)", "equivalent_wavevectors": 4, "frequency_cm-1": 32, "speed_km_per_s": 3.4, "lifetime_ps": 29, "percent_of_heat": 2.0}], "heat_capacity_weighted_anharmonic_linewidth_percent_of_frequency": 1.7, "cubic_forces_at_classical_thermal_displacements_percent_of_harmonic": 16, "four_phonon_percent_of_heat_carrying_phonons_scattering": 4, "tunnelling_percent_of_conductivity": 9}, "structure": {"cell": {"a": 10.799, "b": 3.874, "c": 11.169, "beta": 108.26}, "sites": [["Y", "2e", 0.0471, 0.25, 0.1974], ["Y", "2e", 0.4388, 0.25, 0.3343], ["Y", "2e", 0.6845, 0.25, 0.0089], ["Sc", "2e", 0.1538, 0.25, 0.5825], ["S", "2e", 0.1107, 0.25, 0.9585], ["S", "2e", 0.3858, 0.25, 0.56], ["S", "2e", 0.4787, 0.25, 0.1131], ["S", "2e", 0.7447, 0.25, 0.7752], ["S", "2e", 0.8099, 0.25, 0.2633], ["S", "2e", 0.92, 0.25, 0.5908]], "relaxed_in": "r²SCAN", "starting_structure": "a guess, made by putting other elements into another crystal's structure, and relaxing or resizing it with learned potentials"}, "ground_state": {"method": "r²SCAN", "program": "dft", "energy_above_hull_meV_per_atom": 12, "magnetic_order": "none"}, "notes_on_the_results": {"notes": ["The conductivity would be 4% higher without four-phonon scattering, and unchanged in the relaxation-time approximation.", "Our own correction for the longest sound waves, which phono3py's mesh samples poorly, gives 14% of the conductivity.", "The grains' walls are taken to scatter every phonon. The conductivity in grains includes 0.29 W/(m K) of tunnelling, which was calculated again with the walls' scattering added to the modes' widths. The values by axis within one grain include tunnelling.", "Tunnelling isn't calculated again for the mean values without four-phonon scattering and with one isotope of each element, but is held at 0.29 W/(m K).", "By the fitted force constants, the lowest optical mode at Γ is 62 cm⁻¹, moving the atoms mostly along b, with 44% of its kinetic energy on S (17% on S6 and 16% on S5), 30% on Sc and 26% on Y (21% on Y3); and the lowest mode of the waves that double the cell, at q = (0, 0, 1/2), is 41 cm⁻¹, moving the atoms mostly along b, with 68% of its kinetic energy on Y (40% on Y3 and 19% on Y1) and 31% on S (14% on S3). A mode can be low because its atoms are heavy, so these shares needn't show which atom is held most loosely.", "A separate calculation of its harmonic spectrum, by frozen waves, found no imaginary mode at its own wavevectors."]}, "run_times": {"this_property": ["Drawing of randomly displaced supercells: 2 s on 4 vCPUs (AMD EPYC).", "r²SCAN single point, 74 runs: from 7 s (60 atoms, 2×2×2 k-mesh) to 62 s (100 atoms, 12 k-points) on 16 vCPUs, summing to 27 min.", "r²SCAN DFPT permittivity and Born charges with their ground state (20 atoms, 48 k-points, further k-points of its own for the field's response): 59 s on 16 vCPUs (AMD EPYC).", "phono3py and FourPhonon, phonon Boltzmann transport with three-phonon scattering and randomly sampled four-phonon processes, after a fit of force constants to given forces (20 atoms, 325 three-phonon q-points): 6.6 min on 16 vCPUs (Intel Xeon).", "Together these used 9.1 vCPU-hours."]}}